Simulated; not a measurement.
{"material": "R-3m PtCoO₂(11-20) on P-4m2 HgCdTe₂(001) [zincblende (100)]", "family": "metals on semiconductors and insulators", "design": {"substrate": "HgCdTe2", "film": "PtCoO2", "fit": 1}, "method": "One abrupt interface between two stoichiometric slabs in vacuum, at 0 K, with the film strained to the substrate. Indices are on the axes of each space group's standard setting. Each crystal was relaxed beforehand in r²SCAN+rVV10 in VASP. The learned potential PET-MAD ranked its faces and endings, and with D3 chose the arrangement, and but for magnetic metals and some other magnets set the film's thinning and inner displacements and each slab's far face, which DFT holds as they are. r²SCAN+rVV10 in our DFT code (PAW, 480 eV, dipole correction) relaxed up to 6 Å on each side of the interface, and the same atoms of each slab alone, for up to three pairs of endings. The values are those of the pair with the highest work of separation less the cost of its two cuts, which is the potential's less what the bare slabs gain in DFT. Band edges are those of the unstrained bulk crystals in HSE06, plus any spin–orbit shift from r²SCAN in VASP, lined up by the atoms' potentials in each slab's middle, and followed to the interface along any field there.", "check_against_measurements": {"summary": "The barriers were compared with published measurements on 249 pairs, whatever face was measured and with a pair's two barriers related by its measured gap, and were 0.45 eV off for electrons and 0.53 for holes (root mean square), with the largest misses on wide gaps. Their differences between two substrates under one metal beat predicting none, though for electrons only narrowly without the gaps of over 5 eV, but those between two metals on one substrate didn't: they were 0.44 eV off against 0.38, though 70% of those measured at 0.2 eV or more had the right sign. The works were compared with those of 62 pairs, mostly from liquid drops on ceramics or glass and then raised by 28% (the median by which the solid metals' calculated surface energies exceed their liquids' measured surface tensions), and were 0.76 J/m² too high on average, most of all on nitrides, SiC and diamond, and their differences were worse than predicting none (1.04 against 0.54 J/m²). The dipole is unchecked. Where two metals' barriers were calculated to differ by 0.65 eV or more, the measured difference was typically a third of that, so a ranking of metals is the calculation's, and may not hold in real contacts. The 25 electron barriers that were calculated at 0.6 eV or less, with 1.5 eV or more for holes, were 0.5 eV too low on average. About a fifth of the library was added after this comparison: most of its magnets, ordered alloys and semimetals, every crystal of over 24 atoms, and those with Pr, Nd or a noble gas. Eleven electron barriers with those metals, seven of them Cr's, were then 0.77 eV off, or 0.43 without Cr on BN, which was 2.2 eV too low. Three more were stopped unfinished.", "properties": {"electron barrier": {"bar": "missed, with an error in a change of substrate of 0.63 eV, against a bar of 0.40 and 1.31 for predicting no change", "least_change_taken_as_resolved": "0.65 eV"}, "hole barrier": {"bar": "missed, with an error in a change of substrate of 0.80 eV, against a bar of 0.40 and 1.71 for predicting no change", "least_change_taken_as_resolved": "0.8 eV"}}, "failed": {"a barrier's change between two metals on one substrate": "an error of 0.44 eV, against a bar of 0.40 and 0.38 for predicting no change", "work of separation": "an error in a change of 1.04 J/m², against a bar of 0.45 and 0.54 for predicting no change"}}, "warnings": ["Spin–orbit coupling may close or invert HgCdTe₂'s gap, which these edges don't allow for, so they may be out by a few tenths of an eV.", "Under this face, HgCdTe₂'s ordered cell has planes with unlike shares of Hg and Cd, where a random alloy's are alike. So its bare levels and the values belong to this ordering and ending, and needn't be the alloy's.", "HgCdTe₂ is a small ordered cell, which stands for a crystal whose mixed atoms are usually disordered. Its gap and band edges may differ from a random one's by a few tenths of an eV.", "Nothing tests how far the two crystals would react in time, or whether this interface could be grown. Other faces, endings or oxygen contents can give very different values."], "caution": "Some of these results are doubtful; see the notes after them.", "substrate": {"formula": "HgCdTe2", "space_group": "P-4m2", "lattice_lengths_A": [4.609, 4.609, 6.555], "face": "(001)", "cells_in_the_ending": 2, "outer_planes_before_relaxing": "Hg, Te₂ at 1.6 Å", "on_the_relaxed_bare_face": "each element's outermost atom lies at a depth of 0.0 Å for Hg, 0.1 Å for Te and 1.8 Å for Cd", "hse06_gap_eV": 0.43, "r2scan_rvv10_gap_without_spin_orbit_coupling_eV": 0.29, "spin_orbit_coupling_included": true, "bare_ionisation_energy_eV": 5.08, "bare_electron_affinity_eV": 4.64}, "film": {"formula": "PtCoO2", "space_group": "R-3m", "lattice_lengths_A": [2.815, 2.815, 17.819], "face": "(11-20)", "cells_in_the_ending": 1, "outer_planes_before_relaxing": "PtCoO₂, PtCoO₂ at 1.4 Å, PtCoO₂ at 2.8 Å", "on_the_relaxed_bare_face": "each element's outermost atom lies at a depth of 0.0 Å for O, 0.1 Å for Co and 0.2 Å for Pt", "note": "The lattice lengths are the unstrained crystal's, and the bare levels the strained film's.", "bare_work_function_eV": 4.82}, "fit": "3 cells of PtCoO₂(11-20) on 4 of HgCdTe₂(001), with [2-201] along [110], in 85.0 Å² and 172 atoms; the film is strained by +1.8% and −3.9% in the plane and +0.7% along its normal", "values": {"electron_barrier_eV": -0.15, "hole_barrier_eV": 0.58, "work_of_separation_J_per_m2": 1.04, "shortest_distance_across_A": 2.45, "interface_dipole_eV": 0.32}, "standard_errors": {"electron_barrier_eV": 0.2, "hole_barrier_eV": 0.2, "interface_dipole_eV": 0.2}, "definitions": {"electron_barrier_eV": "The substrate's conduction edge less the Fermi level.", "hole_barrier_eV": "The Fermi level less the substrate's valence edge.", "work_of_separation_J_per_m2": "The energy to part the interface into two relaxed slabs, with the film still strained.", "shortest_distance_across_A": "The shortest distance between an atom of the substrate and one of the film.", "interface_dipole_eV": "How far joining raises the film's levels against the substrate's, from where a common vacuum level puts them.", "standard_errors": "Rough allowances for tied endings, a field in a slab, charge in r²SCAN's bands or a semimetal's gap on the k-mesh. They aren't statistical, and leave out the method's own error."}, "search": ["the learned potential PET-MAD, with D3's dispersion, relaxed 32 placings, and has a work of separation of 1.08 J/m² for this one", "HgCdTe₂(001) is made neutral by a partly filled outer plane, and ends, before relaxing and in 2 cells of its face, in Hg, Te₂ at 1.6 Å", "PtCoO₂ ends, before relaxing and in one cell of its face, in PtCoO₂, PtCoO₂ at 1.4 Å, PtCoO₂ at 2.8 Å", "HgCdTe₂'s indices are on its ordered cell's axes, and its (001) is the (100) face of its parent zincblende"], "other_endings": [], "bonding": "shortest distance across 2.45 Å (Co–Te, the film's atom first); contacts within 1.17 times their covalent radii and 0.7 Å of both atoms' shortest: Co–Te 4.7 per nm² at 2.45–2.63 Å, Co–Hg 2.4 per nm² at 2.56–2.65 Å, Pt–Te 5.9 per nm² at 2.77–3.18 Å, Pt–Hg 3.5 per nm² at 2.86–3.03 Å, Pt–Cd 1.2 per nm² at 3.19 Å", "structure": {"cell_A": [[4.609, 4.609, 0.0], [-9.218, 9.218, 0.0], [0.0, 0.0, 50.4]], "symbols": "Hg Te Te Cd Cd Te Te Hg Hg Te Te Cd Cd Te Te Hg Hg Te Te Cd Cd Te Te Hg Hg Te Te Cd Cd Te Te Hg Hg Te Te Cd Cd Te Te Hg Hg Te Te Cd Cd Te Te Hg Hg Te Te Cd Cd Te Te Hg Hg Te Te Cd Cd Te Te Hg Co Pt O O Co Pt O O Co Pt O O Co Pt O O Co Pt O O Co Pt O O Co Pt O O Co Pt O O Co Pt O O Co Pt O O Co Pt O O Co Pt O O Co Pt O O Co Pt O O Co Pt O O Co Pt O O Co Pt O O Co Pt O O Co Pt O O Co Pt O O Co Pt O O Co Pt O O Co Pt O O Co Pt O O Co Pt O O Co Pt O O Co Pt O O", "substrate_atoms": 64, "positions_from_the_learned_potential_A": [[0.0, 0.0, 7.08], [0.0, 6.58, 7.19], [-0.0, 2.63, 7.2], [-6.91, 11.51, 8.89], [2.3, 6.9, 8.89], [2.32, 4.6, 10.52], [-2.32, 4.6, 10.52], [0.0, 0.0, 12.17], [0.0, 4.61, 12.17], [-0.0, 6.91, 13.81], [0.0, 2.3, 13.81], [2.3, 2.3, 15.45], [2.3, 6.91, 15.45], [2.3, 4.61, 17.08], [-2.3, 4.61, 17.08], [0.0, 0.0, 18.72], [0.0, 4.61, 18.72], [-0.0, 6.91, 20.37], [0.0, 2.3, 20.37], [2.3, 2.3, 22.0], [2.3, 6.91, 22.0], [2.3, 4.61, 23.63], [-2.3, 4.61, 23.63], [0.0, 0.0, 25.28], [0.0, 4.61, 25.28], [-0.07, 6.92, 26.88], [0.06, 2.31, 26.86], [-6.89, 11.27, 28.48], [2.29, 6.9, 28.36], [2.86, 4.54, 29.67], [-2.43, 4.62, 29.87], [0.15, 4.89, 30.62], [-4.61, 4.61, 7.08], [-4.61, 11.19, 7.19], [-4.61, 7.24, 7.2], [-2.3, 6.91, 8.89], [-2.31, 11.51, 8.89], [-2.29, 9.21, 10.52], [-6.93, 9.21, 10.52], [-4.61, 4.61, 12.17], [-4.61, 9.22, 12.17], [-4.61, 11.52, 13.81], [-4.61, 6.91, 13.81], [-2.3, 6.91, 15.45], [-2.3, 11.52, 15.45], [-2.3, 9.22, 17.08], [-6.91, 9.22, 17.08], [-4.61, 4.61, 18.72], [-4.61, 9.22, 18.72], [-4.61, 11.52, 20.37], [-4.61, 6.91, 20.37], [-2.3, 6.91, 22.0], [-2.3, 11.52, 22.0], [-2.3, 9.22, 23.63], [-6.91, 9.22, 23.63], [-4.61, 4.61, 25.28], [-4.61, 9.22, 25.28], [-4.5, 11.47, 27.0], [-4.82, 6.97, 27.06], [-2.31, 7.11, 28.53], [-2.58, 11.61, 29.1], [-1.46, 9.27, 30.54], [-7.65, 9.53, 30.61], [-4.47, 8.58, 29.82], [2.41, 4.79, 43.29], [-2.97, 11.7, 43.15], [-5.7, 7.61, 43.32], [-4.84, 11.18, 43.32], [-6.04, 11.7, 41.99], [-8.34, 9.4, 41.95], [-4.91, 5.28, 41.94], [3.59, 4.3, 41.94], [2.41, 4.79, 40.52], [-2.97, 11.7, 40.46], [-5.65, 7.57, 40.52], [-4.89, 11.23, 40.52], [-6.04, 11.7, 39.12], [-8.34, 9.39, 39.09], [-4.89, 5.26, 39.11], [3.56, 4.31, 39.11], [2.41, 4.79, 37.71], [-2.97, 11.7, 37.71], [-5.66, 7.57, 37.71], [-4.88, 11.22, 37.71], [-6.04, 11.7, 36.3], [-8.34, 9.38, 36.32], [-4.89, 5.26, 36.29], [3.57, 4.31, 36.3], [2.4, 4.79, 34.9], [-2.97, 11.69, 34.93], [-5.67, 7.57, 34.89], [-4.89, 11.22, 34.89], [-6.06, 11.7, 33.44], [-8.37, 9.37, 33.57], [-4.92, 5.27, 33.48], [3.55, 4.3, 33.48], [2.33, 4.78, 32.07], [-3.04, 11.66, 32.14], [-5.75, 7.58, 32.12], [-4.95, 11.18, 32.04], [-5.27, 9.4, 43.29], [-1.43, 7.09, 43.15], [0.44, 7.61, 43.32], [-3.3, 6.57, 43.32], [-4.5, 7.09, 41.99], [-2.2, 9.4, 41.95], [1.24, 5.28, 41.94], [-4.1, 8.9, 41.94], [-5.27, 9.4, 40.52], [-1.43, 7.09, 40.46], [0.49, 7.57, 40.52], [-3.35, 6.62, 40.52], [-4.5, 7.09, 39.12], [-2.2, 9.39, 39.09], [1.26, 5.26, 39.11], [-4.12, 8.92, 39.11], [-5.27, 9.4, 37.71], [-1.43, 7.09, 37.71], [0.48, 7.57, 37.71], [-3.34, 6.62, 37.71], [-4.5, 7.09, 36.29], [-2.2, 9.39, 36.29], [1.25, 5.27, 36.31], [-4.12, 8.91, 36.29], [-5.28, 9.39, 34.88], [-1.44, 7.09, 34.92], [0.48, 7.58, 34.89], [-3.36, 6.62, 34.87], [-4.53, 7.09, 33.41], [-2.24, 9.42, 33.5], [1.23, 5.28, 33.53], [-4.16, 8.93, 33.42], [-5.46, 9.4, 32.02], [-1.47, 7.06, 32.19], [0.44, 7.53, 32.09], [-3.39, 6.6, 32.05], [-3.73, 4.79, 43.29], [0.11, 2.49, 43.15], [1.98, 3.01, 43.32], [-1.76, 1.97, 43.32], [1.64, 7.09, 41.99], [-0.66, 4.79, 41.95], [-6.44, 9.89, 41.94], [-2.56, 4.3, 41.94], [-3.73, 4.79, 40.52], [0.11, 2.48, 40.46], [2.03, 2.96, 40.52], [-1.81, 2.01, 40.52], [1.64, 7.09, 39.12], [-0.66, 4.79, 39.09], [-6.42, 9.87, 39.11], [-2.58, 4.31, 39.11], [-3.73, 4.79, 37.71], [0.11, 2.48, 37.71], [2.02, 2.96, 37.71], [-1.81, 2.01, 37.71], [1.64, 7.1, 36.29], [-0.67, 4.79, 36.31], [-6.43, 9.87, 36.3], [-2.59, 4.32, 36.28], [-3.75, 4.79, 34.86], [0.09, 2.49, 34.96], [2.02, 2.96, 34.92], [-1.82, 2.02, 34.89], [1.63, 7.1, 33.42], [-0.69, 4.8, 33.49], [-6.46, 9.88, 33.54], [-2.61, 4.32, 33.41], [-3.83, 4.77, 31.96], [0.07, 2.44, 32.26], [1.94, 2.99, 32.19], [-1.81, 1.96, 32.1]], "relaxed_positions_A": [[0.0, 0.0, 7.08], [0.0, 6.58, 7.19], [-0.0, 2.63, 7.2], [-6.91, 11.51, 8.89], [2.3, 6.9, 8.89], [2.32, 4.6, 10.52], [-2.32, 4.6, 10.52], [0.0, 0.0, 12.17], [0.0, 4.61, 12.17], [0.0, 6.91, 13.81], [0.0, 2.3, 13.81], [2.3, 2.3, 15.45], [2.3, 6.91, 15.45], [2.3, 4.61, 17.08], [-2.3, 4.61, 17.08], [0.0, 0.0, 18.72], [0.0, 4.61, 18.72], [0.0, 6.91, 20.37], [0.0, 2.3, 20.37], [2.3, 2.3, 22.0], [2.3, 6.91, 22.0], [2.3, 4.61, 23.63], [-2.3, 4.61, 23.63], [0.0, 0.0, 25.28], [0.0, 4.61, 25.28], [-0.12, 6.92, 26.86], [0.06, 2.31, 26.83], [-6.88, 11.29, 28.47], [2.28, 6.93, 28.27], [2.7, 4.58, 29.67], [-2.51, 4.6, 29.83], [0.06, 4.86, 30.74], [-4.61, 4.61, 7.08], [-4.61, 11.19, 7.19], [-4.61, 7.24, 7.2], [-2.3, 6.91, 8.89], [-2.31, 11.51, 8.89], [-2.29, 9.21, 10.52], [-6.93, 9.21, 10.52], [-4.61, 4.61, 12.17], [-4.61, 9.22, 12.17], [-4.61, 11.52, 13.81], [-4.61, 6.91, 13.81], [-2.3, 6.91, 15.45], [-2.3, 11.52, 15.45], [-2.3, 9.22, 17.08], [-6.91, 9.22, 17.08], [-4.61, 4.61, 18.72], [-4.61, 9.22, 18.72], [-4.61, 11.52, 20.37], [-4.61, 6.91, 20.37], [-2.3, 6.91, 22.0], [-2.3, 11.52, 22.0], [-2.3, 9.22, 23.63], [-6.91, 9.22, 23.63], [-4.61, 4.61, 25.28], [-4.61, 9.22, 25.28], [-4.49, 11.47, 26.99], [-4.76, 6.95, 27.03], [-2.3, 7.14, 28.64], [-2.49, 11.68, 29.05], [-1.48, 9.33, 30.62], [-7.59, 9.5, 30.57], [-4.5, 8.67, 29.76], [2.42, 4.79, 43.31], [-2.96, 11.7, 43.17], [-5.7, 7.61, 43.34], [-4.84, 11.18, 43.34], [-6.04, 11.7, 42.01], [-8.34, 9.39, 41.97], [-4.9, 5.28, 41.96], [3.59, 4.29, 41.96], [2.41, 4.78, 40.55], [-2.96, 11.7, 40.49], [-5.65, 7.57, 40.54], [-4.89, 11.22, 40.54], [-6.04, 11.7, 39.14], [-8.34, 9.39, 39.11], [-4.89, 5.26, 39.14], [3.56, 4.31, 39.14], [2.41, 4.78, 37.73], [-2.96, 11.69, 37.73], [-5.66, 7.56, 37.73], [-4.88, 11.22, 37.73], [-6.04, 11.7, 36.31], [-8.34, 9.38, 36.32], [-4.89, 5.26, 36.3], [3.57, 4.3, 36.32], [2.41, 4.79, 34.91], [-2.97, 11.7, 34.95], [-5.66, 7.56, 34.9], [-4.89, 11.22, 34.91], [-6.06, 11.7, 33.44], [-8.37, 9.38, 33.55], [-4.91, 5.26, 33.48], [3.54, 4.31, 33.48], [2.33, 4.78, 32.08], [-3.03, 11.67, 32.19], [-5.74, 7.58, 32.11], [-4.95, 11.21, 32.02], [-5.27, 9.4, 43.31], [-1.43, 7.09, 43.17], [0.44, 7.61, 43.34], [-3.3, 6.57, 43.34], [-4.5, 7.09, 42.01], [-2.19, 9.39, 41.97], [1.24, 5.28, 41.96], [-4.1, 8.9, 41.96], [-5.27, 9.39, 40.55], [-1.43, 7.09, 40.49], [0.49, 7.57, 40.54], [-3.35, 6.61, 40.54], [-4.5, 7.09, 39.14], [-2.2, 9.39, 39.11], [1.26, 5.26, 39.14], [-4.12, 8.92, 39.14], [-5.27, 9.39, 37.73], [-1.43, 7.09, 37.73], [0.48, 7.56, 37.73], [-3.34, 6.61, 37.73], [-4.5, 7.09, 36.3], [-2.2, 9.38, 36.29], [1.25, 5.27, 36.32], [-4.11, 8.91, 36.3], [-5.27, 9.39, 34.89], [-1.44, 7.09, 34.94], [0.48, 7.58, 34.9], [-3.35, 6.62, 34.88], [-4.52, 7.09, 33.41], [-2.23, 9.41, 33.51], [1.24, 5.28, 33.55], [-4.15, 8.93, 33.43], [-5.42, 9.4, 32.03], [-1.46, 7.05, 32.2], [0.45, 7.53, 32.07], [-3.4, 6.6, 32.02], [-3.73, 4.79, 43.31], [0.11, 2.48, 43.17], [1.98, 3.0, 43.34], [-1.76, 1.96, 43.34], [1.64, 7.09, 42.01], [-0.66, 4.78, 41.97], [-6.44, 9.89, 41.96], [-2.56, 4.29, 41.96], [-3.73, 4.78, 40.55], [0.11, 2.48, 40.49], [2.03, 2.96, 40.54], [-1.81, 2.01, 40.54], [1.64, 7.09, 39.14], [-0.66, 4.78, 39.11], [-6.42, 9.87, 39.14], [-2.58, 4.31, 39.14], [-3.73, 4.78, 37.73], [0.11, 2.48, 37.73], [2.02, 2.95, 37.73], [-1.81, 2.0, 37.73], [1.64, 7.1, 36.31], [-0.67, 4.79, 36.32], [-6.42, 9.87, 36.32], [-2.58, 4.31, 36.3], [-3.74, 4.79, 34.87], [0.1, 2.49, 34.98], [2.02, 2.96, 34.93], [-1.82, 2.02, 34.91], [1.63, 7.1, 33.43], [-0.68, 4.8, 33.52], [-6.45, 9.88, 33.53], [-2.6, 4.33, 33.41], [-3.83, 4.77, 31.96], [0.06, 2.45, 32.28], [1.95, 2.97, 32.15], [-1.82, 1.98, 32.08]], "largest_force_eV_per_A": 0.043}, "notes_on_the_results": {"known_limit": "Against measurements of liquid metals on crystals with a gap, this method's works of separation did worse than predicting no change. They are those of ideal, clean faces, and can be many times the measured ones, above all on diamond, SiC and nitrides. ", "warnings": ["HgCdTe₂'s bare levels, and so the dipole, are those of its partly filled plane, and may be far from a real surface's. So may the line-up, where the crystals hardly bond.", "The Fermi level has reached r²SCAN's own conduction band, whose carriers hold it back, so the barriers are less sure. The edges are read just behind the relaxed atoms.", "A negative barrier's size isn't reliable, since the edges were corrected after the charge had settled, and the k-mesh misses the band's extremum. It means that there is little or no barrier, and that the other is about the gap.", "The joined cell has rearranged, moving an atom of Hg in HgCdTe₂ by 2.2 Å, and another search could end elsewhere.", "Alone, the slab of HgCdTe₂ has rearranged, moving an atom of Hg by 1.5 Å. Its bare levels are that slab's, and the work is measured against it."]}, "run_times": ["structure search with the learned potential PET-MAD and D3 (172 atoms): 361 s on 16 vCPUs (AMD EPYC).", "r²SCAN+rVV10 potentials and edges of a bulk crystal in our DFT code (4 atoms): 4 s on 16 vCPUs (AMD EPYC).", "HSE06 band edges of a bulk crystal in our DFT code (4 atoms): 8 s on 16 vCPUs (AMD EPYC).", "r²SCAN+rVV10 relaxation of a slab in our DFT code, 3 runs (64 to 172 atoms): 74 to 914 s each on 16 vCPUs (AMD EPYC, Intel Xeon).", "r²SCAN+rVV10 single point of a slab in our DFT code (172 atoms): 393 s on 60 vCPUs (AMD EPYC).", "r²SCAN+rVV10 single point of a slab in our DFT code, 2 runs (64 to 108 atoms): 165 to 194 s each on 16 vCPUs (AMD EPYC)."]}